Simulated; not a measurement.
{"material": "I4₁/a CaWO₄(101) on P-3m1 Sm₂O₂S(0001)", "family": "junctions of semiconductors and insulators", "design": {"substrate": "Sm2O2S", "film": "CaWO4", "fit": 1}, "method": "One abrupt interface between two stoichiometric slabs in vacuum, at 0 K, with the film strained to the substrate. Indices are on the axes of each space group's standard setting. Each crystal was relaxed beforehand in r²SCAN+rVV10 in VASP. The learned potential PET-MAD ranked its faces and endings, and with D3 chose the arrangement, and but for magnetic metals and some other magnets set the film's thinning and inner displacements and each slab's far face, which DFT holds as they are. r²SCAN+rVV10 in our DFT code (PAW, 480 eV, dipole correction) relaxed up to 6 Å on each side of the interface, and the same atoms of each slab alone, for up to three pairs of endings. The values are those of the pair with the highest work of separation less the cost of its two cuts, which is the potential's less what the bare slabs gain in DFT. Band edges are those of the unstrained bulk crystals in HSE06, plus any spin–orbit shift from r²SCAN in VASP, lined up by the atoms' potentials in each slab's middle, and followed to the interface along any field there.", "check_against_measurements": {"summary": "The valence offsets were compared with published measurements on 103 pairs, whatever face was measured, and the conduction offsets on 40, many of them derived from measured gaps. They were 0.91 and 0.93 eV off (root mean square). Half of the valence offsets were within 0.38 eV, but 19 missed by over 1 eV, and the worst by 3.9 eV. Sorted afterwards, those with a face that is said to be made neutral by a partly filled plane, or with a warning of a field, did no better than predicting no change, and those with a gap of over 6 eV were about 1.2 eV off. The work and the dipole are unchecked. About a fifth of the library was added after this comparison: most of its magnets, ordered alloys and semimetals, every crystal of over 24 atoms, and those with Pr, Nd or a noble gas.", "properties": {"valence offset": {"bar": "missed, with a mean error in a change of 0.92 eV, against a bar of 0.35 and 1.76 for predicting no change", "least_change_taken_as_resolved": "0.95 eV"}, "conduction offset": {"bar": "missed, with a mean error in a change of 0.70 eV, against a bar of 0.35 and 1.42 for predicting no change", "least_change_taken_as_resolved": "0.95 eV"}}}, "known_limit": "Where our DFT code holds a lanthanide's 4f shell in the core, it uses pslibrary's PAW files with an added f projector. That projector was set by agreement with VASP, so a repeat in VASP isn't wholly independent. Our DFT code often warns that a k-mesh, which is shifted off Γ, lacks the crystal's symmetry. For 107 bulk crystals with that warning, the HSE06 gaps were within 0.1 eV of VASP's. Its effect on the slabs is untested.", "warnings": ["The 4f electrons of Sm are held in the core, as for a trivalent atom, by pslibrary's PAW files with an added f projector that was set by agreement with VASP.", "Nothing tests how far the two crystals would react in time, or whether this interface could be grown. Other faces, endings or oxygen contents can give very different values."], "caution": "Some of these results are doubtful; see the notes after them.", "substrate": {"formula": "Sm2O2S", "space_group": "P-3m1", "lattice_lengths_A": [3.892, 3.892, 6.72], "face": "(0001)", "cells_in_the_ending": 1, "outer_planes_before_relaxing": "O, Sm at 0.6 Å, S at 2.5 Å", "on_the_relaxed_bare_face": "each element's outermost atom lies at a depth of 0.0 Å for O, 0.6 Å for Sm and 2.5 Å for S", "hse06_gap_eV": 3.93, "r2scan_rvv10_gap_without_spin_orbit_coupling_eV": 3.23, "spin_orbit_coupling_included": true, "bare_ionisation_energy_eV": 5.91, "bare_electron_affinity_eV": 1.98}, "film": {"formula": "CaWO4", "space_group": "I4_1/a", "lattice_lengths_A": [5.222, 5.222, 11.258], "face": "(101)", "cells_in_the_ending": 1, "outer_planes_before_relaxing": "CaO, O at 0.5 Å, O at 0.8 Å, W at 1.2 Å", "on_the_relaxed_bare_face": "each element's outermost atom lies at a depth of 0.0 Å for O, 0.4 Å for Ca and 1.2 Å for W", "note": "The lattice lengths are the unstrained crystal's, and the bare levels the strained film's.", "hse06_gap_eV": 5.58, "r2scan_rvv10_gap_without_spin_orbit_coupling_eV": 4.54, "spin_orbit_coupling_included": true, "bare_ionisation_energy_eV": 6.95, "bare_electron_affinity_eV": 1.37}, "fit": "2 cells of CaWO₄(101) on 5 of Sm₂O₂S(0001), with [11-1] along [1-100], in 65.6 Å² and 171 atoms; the film is strained by +4.3% and −2.9% in the plane and −0.2% along its normal", "values": {"valence_offset_eV": -1.86, "conduction_offset_eV": -0.21, "work_of_separation_J_per_m2": 0.81, "shortest_distance_across_A": 2.26, "interface_dipole_eV": -0.82, "alignment": "staggered (type II), with the lower conduction edge in CaWO₄ and the higher valence edge in Sm₂O₂S"}, "standard_errors": {}, "definitions": {"valence_offset_eV": "The film's valence edge less the substrate's.", "conduction_offset_eV": "The film's conduction edge less the substrate's.", "work_of_separation_J_per_m2": "The energy to part the interface into two relaxed slabs, with the film still strained.", "shortest_distance_across_A": "The shortest distance between an atom of the substrate and one of the film.", "interface_dipole_eV": "How far joining raises the film's levels against the substrate's, from where a common vacuum level puts them."}, "search": ["the learned potential PET-MAD, with D3's dispersion, relaxed 32 placings, and has a work of separation of 0.91 J/m² for this one", "Sm₂O₂S ends, before relaxing and in one cell of its face, in O, Sm at 0.6 Å, S at 2.5 Å", "CaWO₄ ends, before relaxing and in one cell of its face, in CaO, O at 0.5 Å, O at 0.8 Å, W at 1.2 Å", "the potential has no spin, and was given Y in place of Sm"], "other_endings": [], "bonding": "shortest distance across 2.26 Å (Ca–O, the film's atom first); contacts within 1.17 times their covalent radii and 0.7 Å of both atoms' shortest: Ca–O 3.0 per nm² at 2.26–2.30 Å, O–Sm 4.6 per nm² at 2.46–2.58 Å", "structure": {"cell_A": [[0.0, 6.741, 0.0], [-9.73, -3.37, 0.0], [0.0, 0.0, 51.2]], "symbols": "O Sm S Sm O O Sm S Sm O O Sm S Sm O O Sm S Sm O O Sm S Sm O O Sm S Sm O O Sm S Sm O O Sm S Sm O O Sm S Sm O O Sm S Sm O O Sm S Sm O O Sm S Sm O O Sm S Sm O O Sm S Sm O O Sm S Sm O Ca O O O W O O W O O O Ca Ca O O O W O O W O O O Ca Ca O O O W O O W O O O Ca Ca O O O W O O W O O O Ca Ca O O O W O O W O O O Ca Ca O O O W O O W O O O Ca Ca O O O W O O W O O O Ca Ca O O O W O O W O O O Ca", "substrate_atoms": 75, "positions_from_the_learned_potential_A": [[-7.78, 2.25, 6.67], [-5.84, 1.12, 7.23], [-7.79, 0.0, 9.08], [-7.79, 2.25, 10.92], [-5.84, 1.12, 11.46], [-7.78, 2.25, 13.19], [-5.84, 1.12, 13.8], [-7.78, -0.0, 15.68], [-7.78, 2.25, 17.57], [-5.84, 1.12, 18.18], [-7.78, 2.25, 19.91], [-5.84, 1.13, 20.45], [-7.87, 0.02, 22.27], [-7.71, 2.24, 24.29], [-5.83, 1.09, 24.58], [-3.89, 2.25, 6.67], [-1.95, 1.12, 7.23], [-3.89, 0.0, 9.08], [-3.9, 2.25, 10.92], [-1.95, 1.12, 11.46], [-3.89, 2.25, 13.19], [-1.95, 1.12, 13.8], [-3.89, -0.0, 15.68], [-3.89, 2.25, 17.57], [-1.95, 1.12, 18.18], [-3.89, 2.25, 19.91], [-1.95, 1.13, 20.46], [-3.85, 0.03, 22.22], [-3.92, 2.22, 24.27], [-2.0, 1.1, 24.65], [-5.84, -1.12, 6.67], [-3.89, 4.49, 7.23], [-5.84, 3.37, 9.08], [-5.84, -1.13, 10.92], [-3.89, 4.49, 11.46], [-5.84, -1.12, 13.19], [-3.89, 4.49, 13.8], [-5.84, 3.37, 15.68], [-5.84, -1.12, 17.57], [-3.89, 4.49, 18.18], [-5.84, -1.12, 19.91], [-3.88, 4.49, 20.46], [-5.8, 3.34, 22.26], [-5.88, -1.05, 23.84], [-3.98, 4.85, 24.77], [-0.0, 2.25, 6.67], [-7.79, -2.25, 7.23], [-0.0, 0.0, 9.08], [-0.0, 2.25, 10.92], [-7.78, -2.25, 11.46], [-0.0, 2.25, 13.19], [-7.78, -2.25, 13.8], [0.0, 0.0, 15.68], [-0.0, 2.25, 17.57], [-7.78, -2.25, 18.18], [-0.0, 2.25, 19.91], [-7.78, -2.25, 20.46], [-9.7, 3.32, 22.35], [-9.73, -1.26, 24.19], [-7.55, -2.3, 24.62], [-1.95, 5.62, 6.67], [-0.0, 4.49, 7.23], [-1.95, 3.37, 9.08], [-1.95, 5.62, 10.92], [-0.0, 4.49, 11.46], [-1.95, 5.62, 13.19], [-0.0, 4.49, 13.8], [-1.95, 3.37, 15.68], [-1.95, 5.62, 17.57], [-0.0, 4.49, 18.18], [-1.95, 5.62, 19.91], [-0.02, 4.49, 20.47], [-1.99, 3.38, 22.34], [-1.99, 5.66, 24.15], [-0.09, 4.3, 24.81], [-7.82, -1.61, 44.1], [-3.68, -1.13, 44.53], [-9.23, 3.29, 44.03], [-1.63, 1.62, 43.6], [-9.22, 1.66, 43.32], [-1.19, 4.48, 43.02], [-8.96, -1.06, 42.25], [-0.84, 1.56, 42.02], [-3.38, -0.02, 41.8], [-0.64, -0.06, 41.3], [-6.74, 4.2, 40.92], [-2.28, 4.87, 40.86], [-8.58, 3.03, 39.71], [-9.05, -1.38, 39.61], [-0.47, 4.55, 39.23], [-2.58, -0.58, 38.88], [-0.33, 2.92, 38.49], [-6.8, 3.88, 38.17], [-0.08, 0.2, 37.64], [-1.69, -0.52, 37.33], [-9.17, -0.39, 36.94], [-1.54, 4.59, 36.59], [-2.67, 0.41, 36.16], [-8.03, -2.32, 36.13], [-9.45, 0.95, 34.95], [-0.2, 6.64, 34.92], [-6.2, 4.14, 34.5], [-8.3, -0.98, 34.15], [-1.19, 0.84, 33.76], [-2.8, 0.11, 33.44], [-0.94, 4.85, 32.91], [-7.42, -0.93, 32.6], [-0.3, 0.89, 32.21], [-7.27, 4.19, 31.86], [-3.54, 5.06, 31.45], [-8.89, 2.33, 31.39], [-0.58, 2.21, 30.24], [-0.98, 4.58, 30.08], [-2.24, 0.38, 29.87], [-9.19, -3.02, 29.11], [-2.11, 5.52, 29.06], [-8.48, -0.35, 28.79], [-6.65, 4.4, 27.94], [-8.35, -2.77, 27.57], [-1.31, 5.56, 27.48], [-8.24, 2.41, 26.7], [-9.29, -1.67, 26.5], [-4.73, -1.55, 26.91], [-2.95, 3.45, 44.1], [-8.55, 0.55, 44.53], [-4.36, 1.6, 44.03], [-6.5, 3.3, 43.6], [-4.35, -0.02, 43.32], [-6.05, -0.57, 43.02], [-4.1, 4.0, 42.25], [-5.71, 3.25, 42.02], [-8.25, 1.67, 41.8], [-5.51, 1.62, 41.3], [-1.87, 2.52, 40.92], [-7.14, -0.19, 40.86], [-3.72, 1.34, 39.71], [-4.18, 3.67, 39.61], [-5.34, -0.51, 39.23], [-7.44, 1.1, 38.88], [-5.19, 4.61, 38.49], [-1.93, 2.19, 38.17], [-4.95, 1.89, 37.64], [-6.56, 1.16, 37.33], [-4.31, 4.67, 36.94], [-6.41, -0.46, 36.59], [-7.53, 2.1, 36.16], [-3.16, 2.74, 36.13], [-4.58, -0.74, 34.95], [-5.07, 1.59, 34.92], [-1.33, 2.46, 34.5], [-3.44, 4.07, 34.15], [-6.05, 2.52, 33.76], [-7.66, 1.79, 33.44], [-5.81, -0.2, 32.91], [-2.55, 4.13, 32.6], [-5.17, 2.58, 32.21], [-2.41, 2.51, 31.86], [-8.42, 0.0, 31.45], [-4.02, 0.65, 31.45], [-5.51, 3.86, 30.24], [-5.83, -0.55, 30.2], [-7.12, 2.04, 29.78], [-4.38, 2.01, 29.42], [-6.87, 0.4, 29.1], [-3.66, 4.62, 28.82], [-1.72, 2.57, 28.16], [-3.38, 1.93, 27.93], [-6.09, 0.43, 27.54], [-3.37, 0.25, 27.4], [-4.11, 2.81, 26.56], [-9.68, 0.53, 27.03]], "relaxed_positions_A": [[-7.78, 2.25, 6.67], [-5.84, 1.12, 7.23], [-7.79, 0.0, 9.08], [-7.79, 2.25, 10.92], [-5.84, 1.12, 11.46], [-7.78, 2.25, 13.19], [-5.84, 1.12, 13.8], [-7.78, 0.0, 15.68], [-7.78, 2.25, 17.57], [-5.84, 1.12, 18.18], [-7.78, 2.25, 19.91], [-5.83, 1.13, 20.5], [-7.86, 0.03, 22.36], [-7.74, 2.21, 24.44], [-5.82, 1.06, 24.78], [-3.89, 2.25, 6.67], [-1.95, 1.12, 7.23], [-3.89, 0.0, 9.08], [-3.9, 2.25, 10.92], [-1.95, 1.12, 11.46], [-3.89, 2.25, 13.19], [-1.95, 1.12, 13.8], [-3.89, 0.0, 15.68], [-3.89, 2.25, 17.57], [-1.95, 1.12, 18.18], [-3.89, 2.25, 19.91], [-1.94, 1.13, 20.52], [-3.83, 0.04, 22.36], [-3.91, 2.28, 24.42], [-1.97, 1.13, 24.86], [-5.84, -1.12, 6.67], [-3.89, 4.49, 7.23], [-5.84, 3.37, 9.08], [-5.84, -1.13, 10.92], [-3.89, 4.49, 11.46], [-5.84, -1.12, 13.19], [-3.89, 4.49, 13.8], [-5.84, 3.37, 15.68], [-5.84, -1.12, 17.57], [-3.89, 4.49, 18.18], [-5.84, -1.12, 19.91], [-3.88, 4.49, 20.52], [-5.81, 3.32, 22.37], [-5.86, -1.07, 23.96], [-3.98, 4.75, 24.96], [-0.0, 2.25, 6.67], [-7.79, -2.25, 7.23], [-0.0, 0.0, 9.08], [-0.0, 2.25, 10.92], [-7.78, -2.25, 11.46], [0.0, 2.25, 13.19], [-7.78, -2.25, 13.8], [0.0, 0.0, 15.68], [0.0, 2.25, 17.57], [-7.78, -2.25, 18.18], [0.0, 2.25, 19.91], [-7.78, -2.26, 20.51], [-9.71, 3.31, 22.45], [-9.7, -1.26, 24.31], [-7.56, -2.29, 24.81], [-1.95, 5.62, 6.67], [-0.0, 4.49, 7.23], [-1.95, 3.37, 9.08], [-1.95, 5.62, 10.92], [0.0, 4.49, 11.46], [-1.95, 5.62, 13.19], [0.0, 4.49, 13.8], [-1.95, 3.37, 15.68], [-1.95, 5.62, 17.57], [0.0, 4.49, 18.18], [-1.95, 5.62, 19.91], [-0.01, 4.49, 20.51], [-1.96, 3.39, 22.45], [-1.96, 5.66, 24.36], [-0.05, 4.33, 25.0], [-7.84, -1.56, 44.25], [-3.71, -1.08, 44.68], [-9.25, 3.34, 44.18], [-1.66, 1.67, 43.75], [-9.24, 1.71, 43.47], [-1.21, 4.54, 43.18], [-8.99, -1.0, 42.41], [-0.87, 1.62, 42.17], [-3.41, 0.04, 41.95], [-0.67, -0.01, 41.45], [-6.76, 4.25, 41.07], [-2.3, 4.92, 41.01], [-8.61, 3.08, 39.86], [-9.07, -1.33, 39.76], [-0.5, 4.6, 39.38], [-2.6, -0.53, 39.03], [-0.35, 2.98, 38.64], [-6.82, 3.93, 38.32], [-0.11, 0.25, 37.79], [-1.72, -0.47, 37.48], [-9.2, -0.34, 37.09], [-1.57, 4.65, 36.74], [-2.69, 0.47, 36.31], [-8.05, -2.27, 36.28], [-9.47, 1.0, 35.11], [-0.23, 6.7, 35.07], [-6.22, 4.2, 34.65], [-8.33, -0.93, 34.3], [-1.21, 0.89, 33.91], [-2.82, 0.16, 33.6], [-0.97, 4.91, 33.06], [-7.44, -0.87, 32.75], [-0.33, 0.95, 32.36], [-7.3, 4.24, 32.01], [-3.57, 5.11, 31.61], [-8.94, 2.39, 31.5], [-0.62, 2.26, 30.38], [-1.04, 4.64, 30.19], [-2.29, 0.43, 29.97], [-9.26, -3.0, 29.34], [-2.14, 5.58, 29.14], [-8.52, -0.32, 28.97], [-6.68, 4.43, 28.18], [-8.37, -2.79, 27.81], [-1.34, 5.58, 27.57], [-8.25, 2.38, 26.96], [-9.28, -1.7, 26.72], [-4.8, -1.55, 27.06], [-2.98, 3.5, 44.25], [-8.57, 0.61, 44.68], [-4.39, 1.65, 44.18], [-6.52, 3.36, 43.75], [-4.38, 0.03, 43.47], [-6.07, -0.52, 43.18], [-4.12, 4.05, 42.41], [-5.73, 3.3, 42.17], [-8.27, 1.72, 41.95], [-5.53, 1.68, 41.45], [-1.9, 2.57, 41.07], [-7.17, -0.13, 41.01], [-3.74, 1.39, 39.86], [-4.21, 3.73, 39.76], [-5.36, -0.46, 39.38], [-7.47, 1.16, 39.03], [-5.22, 4.66, 38.64], [-1.96, 2.25, 38.32], [-4.97, 1.94, 37.79], [-6.58, 1.21, 37.48], [-4.33, 4.72, 37.09], [-6.43, -0.41, 36.74], [-7.56, 2.15, 36.31], [-3.19, 2.79, 36.28], [-4.61, -0.68, 35.11], [-5.09, 1.64, 35.07], [-1.36, 2.51, 34.65], [-3.46, 4.12, 34.3], [-6.08, 2.57, 33.91], [-7.68, 1.84, 33.6], [-5.83, -0.15, 33.06], [-2.58, 4.18, 32.75], [-5.19, 2.63, 32.36], [-2.43, 2.56, 32.01], [-8.45, 0.06, 31.62], [-4.06, 0.7, 31.59], [-5.53, 3.9, 30.39], [-5.88, -0.51, 30.4], [-7.16, 2.08, 29.93], [-4.42, 2.03, 29.6], [-6.91, 0.43, 29.27], [-3.68, 4.66, 28.97], [-1.77, 2.6, 28.31], [-3.41, 1.91, 28.12], [-6.11, 0.45, 27.72], [-3.4, 0.22, 27.56], [-4.19, 2.81, 26.8], [-9.71, 0.51, 27.21]], "largest_force_eV_per_A": 0.046}, "notes_on_the_results": {"warnings": ["The slab of Sm₂O₂S carries a field, by which its levels are put 0.14 eV lower at the interface than in its middle. The values are less sure for that."]}, "run_times": ["structure search with the learned potential PET-MAD and D3 (171 atoms): 358 s on 16 vCPUs (AMD EPYC).", "r²SCAN+rVV10 potentials and edges of a bulk crystal in our DFT code, 2 runs (5 to 12 atoms): 7 to 8 s each on 16 vCPUs (AMD EPYC, Intel Xeon).", "HSE06 band edges of a bulk crystal in our DFT code (5 atoms): 22 s on 16 vCPUs (AMD EPYC).", "HSE06 band edges of a bulk crystal in our DFT code (12 atoms): 14 s on 16 vCPUs (AMD EPYC).", "r²SCAN+rVV10 relaxation of a slab in our DFT code, 3 runs (75 to 171 atoms): 118 to 1,244 s each on 16 vCPUs (Intel Xeon).", "r²SCAN+rVV10 single point of a slab in our DFT code, 3 runs (75 to 171 atoms): 58 to 241 s each on 16 vCPUs (Intel Xeon)."]}